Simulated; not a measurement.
{"title": "Diffusion of Fe through Ti₃SiC₂, as an interstitial", "series": ["Fe in conducting carbides, between the sites", "Guests in Ti₃SiC₂, between the sites"], "method": "Plane-wave PAW DFT in our DFT code, in a neutral periodic cell of the ideal crystal, of fixed size, at 0 K, with no zero-point energy or spin–orbit coupling. The learned potential PET-OMat-S 1.0 proposed starting structures, and gives none of the values. r²SCAN relaxed them with quicker settings: a 2×2×2 k-mesh, a smearing of 0.2 eV, coarser grids, larger cores for a host's late metals, and plane waves that fade out around 390 eV. r²SCAN's energies are single points at those structures, on a 6×6×4 mesh (interpolated from a coarser one) with that cutoff at 510 eV and a search for lower electronic and magnetic states, and are extrapolated from a smearing of 0.1 eV to none. PBEsol, RPBE and optB86b-vdW gave single points on the coarse mesh, with spin only where r²SCAN has moments and with those structures stretched to each one's own lattice, and take r²SCAN's correction for the mesh.", "search": "The potential found 15 forms and tried 57 paths between them. r²SCAN then made 15 relaxations, screened the saddles that could matter by single points, and made 13 climbing-image elastic bands, from bent starts. No saddle's vibrations were calculated. The search lets the guest push out a host atom that stays near, but adds no other defect to the ideal crystal. This is diffusion through the perfect lattice, while in a real film grain boundaries are often much faster.", "definitions": "The migration barrier is the highest saddle of the lowest path found on which the guest can travel without end, over the defect's lowest form. The highest saddle over the guest's own element is the solution energy plus the barrier. The guest comes from body-centred cubic Fe, whose atoms' moments, in μB, are 2.6 in r²SCAN, 2.1 in PBEsol, 2.2 in RPBE and 2.1 in optB86b-vdW. The host's formation energy takes its carbon from diamond. A relaxation volume is by how much the defect would swell the crystal at a fixed shape (which the bulk modulus also assumes), and directions are on the conventional cell's three axes.", "known_errors": "Interstitials' barriers in compounds haven't been checked against measurements. In tests, a final mesh 1.6 times as dense moved 9 barriers by 0.01 eV on average (0.4% of their size, and 0.03 eV at most), and 21 vacancies' formation energies by 0.03 eV on average (1.4% of their size, and 0.13 eV at most). Cells of twice the size moved 14 barriers by 0.09 eV on average (3.0% of their size, and 0.39 eV at most), and 12 vacancies' formation energies by 0.07 eV on average (2.3% of their size, and 0.29 eV at most). VASP in our DFT code's place moved 7 barriers by 0.01 eV on average (0.3% of their size, and 0.02 eV at most), and 4 vacancies' formation energies by 0.01 eV on average (0.3% of their size, and 0.02 eV at most). The search can miss a lower path or form. Of 53 routes that a test searched again, twice as hard and with other potentials, 4 ended with a saddle or a resting form over 0.1 eV lower, and 2 with one that much higher, by up to 23% of the barrier. ", "host": {"name": "Ti₃SiC₂", "structure": "layered MAX phase", "space_group": "P6_3/mmc (194)", "r²SCAN lattice constants, Å": [3.067, 3.067, 17.681], "r²SCAN bulk modulus, GPa": 193, "supercell": "192 sites, at least 12.27 Å from their images", "formation energy, eV per atom": {"r²SCAN": -0.97, "PBEsol": -0.93, "RPBE": -0.86, "optB86b-vdW": -0.93}, "r²SCAN mean Bader charges, e": {"Ti": 1.63, "Si": -1.05, "C": -1.92}}, "values": {"migration barrier, eV": {"r²SCAN": 0.63, "PBEsol": 0.58, "RPBE": 0.55, "optB86b-vdW": 0.57}, "solution energy, eV": {"r²SCAN": 1.07, "PBEsol": 0.89, "RPBE": 0.91, "optB86b-vdW": 0.96}, "highest saddle over the guest's own element, eV": {"r²SCAN": 1.69, "PBEsol": 1.47, "RPBE": 1.47, "optB86b-vdW": 1.53}, "directions": "That barrier is for travel within the (0 0 1) plane or any equivalent.", "migration barrier in all three dimensions (an upper bound), eV": {"r²SCAN": 6.14, "PBEsol": 5.65, "RPBE": 5.57, "optB86b-vdW": 5.49}, "agreement": "r²SCAN, PBEsol, RPBE and optB86b-vdW put the migration barrier from 0.55 to 0.63 eV, a spread of 13% of r²SCAN's value."}, "rates": {"about": "Each is log₁₀ of a rate in s⁻¹, as ν exp(−E/kT) with that functional's energy. ν is 3.4 THz, the frequency in a sine-shaped well of the limiting hop's r²SCAN height, length and mass. That leaves out the entropy and the number of equivalent hops, which can add two or more decades, and an error of 0.1 eV is 0.75 decades at 400 °C.", "one interstitial's passages over the highest saddle": {"100 °C": {"r²SCAN": 4.1, "PBEsol": 4.7, "RPBE": 5.0, "optB86b-vdW": 4.8}, "400 °C": {"r²SCAN": 7.8, "PBEsol": 8.2, "RPBE": 8.4, "optB86b-vdW": 8.3}, "800 °C": {"r²SCAN": 9.6, "PBEsol": 9.8, "RPBE": 9.9, "optB86b-vdW": 9.8}}}, "the lowest form, in r²SCAN": {"form": "The guest lies off the sites, 1.02 Å from the nearest. Empty or shared site: Si (1.0 Å from the guest). An atom of Si lies off the sites, 2.19 Å from the guest.", "guest's nearest atoms' distances, Å": {"Si": [2.19, 2.28, 2.38, 2.67], "Ti": [2.49, 2.49, 2.71, 2.71]}, "guest's Bader charge, e": -0.75, "guest's Bader volume, Å³": 14.7, "guest's moment, μB": 1.58, "relaxation volume, Å³": 9.5, "guest's moment in the other methods, μB": {"PBEsol": 0.0, "RPBE": 0.97, "optB86b-vdW": 0.0}, "atoms around the guest (x y z from it, Å)": "Si 2.16 -0.37 0.00; Si -2.25 0.39 0.00; Si -0.62 -2.30 0.00; Ti -0.59 1.18 2.12; Ti -0.59 1.18 -2.12; Si -0.35 2.65 0.00; Ti 0.97 -1.48 -2.06; Ti 0.97 -1.48 2.06; Ti -2.08 -1.44 -2.04; Ti -2.08 -1.44 2.04; C -0.55 -0.59 3.19; C -0.55 -0.59 -3.19; Ti 2.52 1.20 2.03; Ti 2.52 1.20 -2.03"}, "the highest saddle, in r²SCAN": {"on a hop in which": "the guest moves 1.56 Å, an atom of Si moves 1.44 Å and an atom of Si moves 1.44 Å", "guest's nearest atoms' distances, Å": {"Si": [2.18, 2.22, 2.23], "Ti": [2.51, 2.54, 2.64, 2.79, 2.83]}, "guest's Bader charge, e": -0.85, "guest's Bader volume, Å³": 14.6, "guest's moment, μB": 1.88, "relaxation volume, Å³": 10.2, "atoms around the guest (x y z from it, Å)": "Si -0.47 2.12 0.25; Si 1.91 -1.11 0.22; Si -1.79 -1.32 0.22; Ti 1.55 0.74 -1.84; Ti -1.58 0.75 -1.83; Ti -0.01 -1.93 -1.80; Ti 1.52 0.74 2.22; Ti -1.56 0.74 2.23; Ti -0.01 -1.91 2.21; C -0.02 -0.14 -2.92; C -0.02 -0.14 3.34"}, "path": {"about": "Energies here are r²SCAN's with the quicker settings, over form A, which is the lowest with the final ones. These hops can be repeated without end, and each round advances the guest by 3.07 Å along [1 1 0] on average.", "forms": {"A": {"energy, eV": 0.0, "form": "The guest lies off the sites, 1.02 Å from the nearest. Empty or shared site: Si (1.0 Å from the guest). An atom of Si lies off the sites, 2.19 Å from the guest."}}, "hops": [{"from": "A", "to": "A", "in which": "the guest moves 1.51 Å", "top, eV": 0.49}, {"from": "A", "to": "A", "in which": "the guest moves 1.56 Å, an atom of Si moves 1.44 Å and an atom of Si moves 1.44 Å", "top, eV": 0.6}]}, "run_times": ["r²SCAN relaxation of the perfect supercell, in our DFT code (192 atoms): 189 s on 16 vCPUs (AMD EPYC).", "r²SCAN single points at the full cutoff, on the fine mesh with a search for lower electronic states, and on the coarse mesh, in our DFT code (192 atoms): 57 s on one H200.", "single points in PBEsol, RPBE, optB86b-vdW, in our DFT code (192 atoms): 591 s on 8 vCPUs (AMD EPYC).", "relaxations of a reference crystal or molecule in each functional, in our DFT code, 10 runs (2 to 12 atoms): 5 to 91 s each on 8 vCPUs (AMD EPYC).", "a search for forms and paths with the learned potential PET-OMat-S 1.0, which only proposes structures (193 atoms): 1,365 s on 8 vCPUs (AMD EPYC).", "a stretch of the search for the lowest path, which is many r²SCAN relaxations and elastic bands, in our DFT code (193 atoms): 2,553 s on one H100.", "r²SCAN single points at the full cutoff, on the fine mesh with a search for lower electronic states, and on the coarse mesh, in our DFT code, 5 runs (193 atoms): 51 to 79 s each on one H100.", "single points in PBEsol, RPBE, optB86b-vdW, in our DFT code (193 atoms): 216 s on one H100."]}